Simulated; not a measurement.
{"formula": "Mg3B7O13F", "space_group": "R3c", "property": "phonon spectrum", "method": {"name": "harmonic phonons by finite displacements in r²SCAN", "program": "The DFT code for the forces and phonopy 4.13 for the interpolation, with our own scripts for the force constants and sums", "known_error": "In our tests of r²SCAN on insulators without moments, the highest optical frequency at Γ, without any longitudinal shift, was typically 1.3% from the measured one (91 crystals) and the entropy at 298 K 1.2% (62), with nine in ten within about 6 and 4%, but one soft polar mode was 30% too low."}, "notes": ["The force constants are from frozen waves at 4 distinct wavevectors, on a superlattice that is at least 16 Å across.", "The LO–TO splitting is from Born charges and ε∞ found by perturbation theory with r²SCAN.", "The optical frequencies at Γ are without the shift of the longitudinal modes.", "The sums over the modes are given whether or not the crystal survives to each temperature, and leave out anharmonicity and thermal expansion.", "An instability between the calculated wavevectors could be missed, as could a weak one to a uniform strain.", "The Debye temperature is that of a Debye spectrum with the same mean frequency, and can lie far from the usual one, which rests on the sound waves.", "The dispersion's lines are in the reciprocal axes of the conventional cell, and run from Γ up to the wave that doubles the primitive cell. A point with * is interpolated, which is least sure for the lowest branches, and can make a real mode imaginary. At ζ = 0 the longitudinal modes have their shift for that direction. Only the lowest and the highest modes are listed, and … stands for the rest.", "Wavevectors q are in the reciprocal axes of the conventional cell.", "The remaining notes are on the crystal's structure and ground state.", "The gap in r²SCAN is typically 20 to 30% too narrow, by our tests."], "values": {"has_imaginary_modes": false, "highest_frequency_cm-1": 1432, "optical_frequencies_at_gamma_cm-1": [158, 158, 177, 177, 181, 191, 204, 211, 211, 215, 226, 226, 226, 230, 230, 230, 239, 239, 264, 264, 270, 270, 283, 289, 289, 291, 300, 300, 300, 315, 325, 325, 326, 335, 335, 345, 349, 349, 353, 371, 384, 384, 385, 385, 390, 403, 408, 408, 454, 454, 463, 470, 470, 471, 476, 476, 491, 491, 504, 526, 530, 530, 547, 555, 569, 570, 570, 589, 589, 590, 602, 602, 626, 626, 635, 638, 641, 641, 649, 671, 681, 684, 684, 719, 719, 736, 736, 754, 772, 772, 772, 795, 800, 800, 806, 806, 859, 859, 867, 896, 896, 926, 926, 946, 946, 948, 948, 952, 953, 957, 965, 971, 971, 983, 983, 983, 1030, 1032, 1067, 1067, 1069, 1073, 1090, 1090, 1097, 1101, 1101, 1136, 1136, 1137, 1159, 1178, 1178, 1197, 1207, 1207, 1213, 1394, 1394, 1408, 1408], "highest_longitudinal_frequency_at_gamma_cm-1": 1432, "frequencies_at_zone_boundary_cm-1": {"q = (0, 0, 3/2)": [115, 115, 115, 115, 172, 172, 209, 209, 210, 210, 210, 210, 228, 228, 228, 228, 232, 232, 246, 246, 267, 267, 267, 267, 281, 281, 281, 281, 286, 286, 301, 301, 301, 301, 320, 320, 328, 328, 328, 328, 339, 339, 375, 375, 378, 378, 378, 378, 432, 432, 432, 432, 446, 446, 476, 476, 476, 476, 477, 477, 519, 519, 519, 519, 543, 543, 543, 543, 543, 543, 568, 568, 617, 617, 622, 622, 622, 622, 653, 653, 672, 672, 685, 685, 685, 685, 734, 734, 734, 734, 767, 767, 775, 775, 775, 775, 827, 827, 838, 838, 838, 838, 908, 908, 908, 908, 943, 943, 943, 943, 957, 957, 969, 969, 970, 970, 970, 970, 1035, 1035, 1059, 1059, 1093, 1093, 1093, 1093, 1112, 1112, 1118, 1118, 1118, 1118, 1173, 1173, 1190, 1190, 1190, 1190, 1221, 1221, 1402, 1402, 1402, 1402], "q = (1/2, 0, 1/2)": [116, 116, 134, 134, 181, 181, 188, 188, 203, 203, 212, 212, 219, 219, 228, 228, 244, 244, 249, 249, 269, 269, 271, 271, 278, 278, 291, 291, 298, 298, 304, 304, 312, 312, 321, 321, 324, 324, 329, 329, 342, 342, 358, 358, 380, 380, 390, 390, 405, 405, 415, 415, 453, 453, 471, 471, 477, 477, 488, 488, 494, 494, 521, 521, 528, 528, 549, 549, 564, 564, 587, 587, 610, 610, 621, 621, 633, 633, 653, 653, 668, 668, 675, 675, 688, 688, 728, 728, 732, 732, 760, 760, 784, 784, 795, 795, 816, 816, 833, 833, 854, 854, 907, 907, 915, 915, 941, 941, 948, 948, 955, 955, 960, 960, 970, 970, 982, 982, 1030, 1030, 1058, 1058, 1072, 1072, 1088, 1088, 1108, 1108, 1121, 1121, 1129, 1129, 1170, 1170, 1184, 1184, 1191, 1191, 1227, 1227, 1402, 1402, 1417, 1417], "q = (0, 1/2, 1)": [120, 124, 128, 170, 172, 179, 181, 184, 201, 202, 210, 222, 223, 232, 235, 245, 248, 251, 256, 258, 259, 262, 266, 272, 274, 283, 287, 288, 291, 300, 300, 307, 307, 313, 314, 316, 320, 325, 328, 335, 340, 341, 355, 361, 379, 380, 382, 391, 408, 410, 413, 430, 439, 446, 450, 466, 466, 479, 480, 484, 494, 513, 516, 525, 530, 539, 543, 556, 559, 566, 583, 585, 600, 607, 608, 624, 646, 648, 653, 656, 662, 667, 670, 672, 692, 707, 721, 731, 738, 748, 749, 767, 770, 788, 793, 797, 801, 820, 837, 848, 857, 859, 872, 894, 912, 927, 942, 942, 945, 948, 953, 958, 960, 962, 968, 976, 977, 979, 1021, 1029, 1053, 1065, 1073, 1082, 1097, 1100, 1108, 1114, 1118, 1120, 1133, 1140, 1151, 1159, 1178, 1183, 1187, 1200, 1227, 1238, 1391, 1397, 1415, 1422]}, "dispersion_cm-1": {"(ζ, 0, 0)": {"ζ = 0": [0, 0, 0, 158, 158, 177, 177, 181, 191, 204, 211, 214, 215, 226, 226, 227, 230, 230, "…", 1213, 1244, 1394, 1408, 1408, 1432], "ζ = 3/4*": [109, 109, 142, 149, 155, 179, 183, 194, 202, 202, 206, 213, 215, 227, 229, "…", 1236, 1400, 1403, 1404, 1413], "ζ = 3/2": [120, 124, 128, 170, 172, 179, 181, 184, 201, 202, 210, 222, 223, 232, 235, "…", 1238, 1391, 1397, 1415, 1422]}, "(ζ, ζ, 0)": {"ζ = 0": [0, 0, 0, 158, 158, 177, 177, 181, 191, 204, 211, 214, 215, 226, 226, 227, 230, 230, "…", 1213, 1244, 1394, 1408, 1408, 1432], "ζ = 1/3*": [126, 130, 149, 156, 162, 176, 180, 186, 200, 209, 210, 214, 223, 226, 234, "…", 1232, 1396, 1398, 1417, 1421], "ζ = 1/2": [120, 124, 128, 170, 172, 179, 181, 184, 201, 202, 210, 222, 223, 232, 235, "…", 1238, 1391, 1397, 1415, 1422]}, "(0, 0, ζ)": {"ζ = 0": [0, 0, 0, 158, 158, 177, 177, 181, 191, 204, 211, 211, 215, 226, 226, 227, 230, 230, 231, 239, 239, 264, 264, 270, 270, "…", 1207, 1207, 1213, 1229, 1394, 1394, 1408, 1408], "ζ = 3/4*": [65, 65, 104, 145, 145, 188, 192, 195, 195, 209, 211, 211, 214, 222, 222, 230, 231, 232, 232, 254, 254, 266, 266, "…", 1202, 1202, 1216, 1226, 1396, 1396, 1406, 1406], "ζ = 3/2": [115, 115, 115, 115, 172, 172, 209, 209, 210, 210, 210, 210, 228, 228, 228, 228, 233, 233, 246, 246, 267, 267, 267, 267, 281, 281, 281, 281, 286, 286, 301, 301, 301, 301, 320, 320, 328, 328, 328, 328, 339, 339, 375, 375, "…", 1118, 1118, 1118, 1118, 1173, 1173, 1190, 1190, 1190, 1190, 1221, 1221, 1402, 1402, 1402, 1402]}}, "density_of_states": {"bin_width_cm-1": 100, "percent_of_modes": [0, 6, 15, 12, 9, 8, 9, 7, 5, 10, 6, 8, 2, 1, 2]}, "mean_frequency_cm-1": 639, "mean_frequency_by_element_cm-1": {"Mg": 304, "B": 885, "O": 613, "F": 254}, "debye_temperature_of_the_mean_frequency_K": 1226, "widest_gap_cm-1": 147, "branch_groups": [{"branches": 86, "range_cm-1": [0, 707], "kinetic_energy_percent": {"O": 57, "Mg": 21, "B": 15}}, {"branches": 32, "range_cm-1": [719, 984], "kinetic_energy_percent": {"O": 67, "B": 33}}, {"branches": 2, "range_cm-1": [1021, 1038], "kinetic_energy_percent": {"B": 67, "O": 33}}, {"branches": 20, "range_cm-1": [1053, 1244], "kinetic_energy_percent": {"B": 69, "O": 30}}, {"branches": 4, "range_cm-1": [1391, 1432], "kinetic_energy_percent": {"B": 73, "O": 27}}], "zero_point_energy_meV_per_atom": 118.8, "vibrational_free_energy_meV_per_atom": {"50 K": 119, "100 K": 118, "200 K": 115, "298 K": 108, "600 K": 58, "1000 K": -55}, "vibrational_entropy_J_per_K_mol_atoms": {"50 K": 0.2, "100 K": 1.3, "200 K": 5.3, "298 K": 9.6, "600 K": 21.3, "1000 K": 32.4}, "isochoric_heat_capacity_J_per_K_mol_atoms": {"50 K": 0.6, "100 K": 3.2, "200 K": 8.8, "298 K": 13.1, "600 K": 20.0, "1000 K": 22.9}, "isochoric_specific_heat_at_298_K_J_per_g_K": 0.834, "mean_on_site_force_constant_N_per_m": {"Mg": 151, "B": 566, "O": 437, "F": 78}, "rms_displacement_along_one_axis_at_298_K_Å": {"Mg": 0.073, "B": 0.061, "O": 0.065, "F": 0.091}, "rms_displacement_along_one_axis_at_0_K_Å": {"Mg": 0.051, "B": 0.048, "O": 0.048, "F": 0.061}, "rms_displacement_by_axis_at_298_K_Å": {"Mg": {"c": 0.075, "perpendicular to c": 0.072}, "B": {"c": 0.064, "perpendicular to c": 0.059}, "O": {"c": 0.068, "perpendicular to c": 0.063}, "F": {"c": 0.101, "perpendicular to c": 0.085}}}, "structure": {"cell": {"a": 8.46, "c": 21.13}, "sites": [["Mg", "18b", 0.059, 0.529, 0], ["B", "6a", 0, 0, 0.1122], ["B", "18b", 0.0055, 0.4996, 0.2591], ["B", "18b", 0.1009, 0.2053, 0.4807], ["O", "6a", 0, 0, 0.4975], ["O", "18b", 0.0226, 0.4389, 0.6971], ["O", "18b", 0.0272, 0.2268, 0.9219], ["O", "18b", 0.0679, 0.3719, 0.1391], ["O", "18b", 0.1642, 0.0055, 0.6146], ["F", "6a", 0, 0, 0.3064]], "relaxed_in": "r²SCAN", "starting_structure": "a guess, made by putting other elements into another crystal's structure, and relaxing or resizing it with learned potentials"}, "ground_state": {"method": "r²SCAN", "program": "dft", "energy_above_hull_meV_per_atom": 0, "magnetic_order": "none"}, "notes_on_the_results": {"notes": ["The zone's boundary is listed only where a wave doubles the cell. The softest mode there has 51% of its kinetic energy on O, 25% on Mg and 16% on B, and moves the atoms mostly perpendicular to c. F moves furthest."]}, "run_times": {"this_property": ["r²SCAN single point (48 atoms, 32 k-points): 33 s on 4 vCPUs (AMD EPYC).", "r²SCAN single point, 218 runs: from 12 s (48 atoms, 32 k-points) to 77 s (96 atoms, 16 k-points) on 16 vCPUs, summing to 92 min.", "r²SCAN DFPT permittivity and Born charges with their ground state (48 atoms, 3×3×3 k-mesh, further k-points of its own for the field's response): 20 s on 16 vCPUs (AMD EPYC).", "phonopy, phonon spectrum and thermal properties from given force constants (48 atoms): 22 s on 4 vCPUs (AMD EPYC).", "phonopy, phonon density of states from given force constants (48 atoms): 10 s on 4 vCPUs (AMD EPYC).", "phonopy, phonon dispersion from given force constants (48 atoms): 3 s on 4 vCPUs (AMD EPYC).", "Together these used 25 vCPU-hours."]}}